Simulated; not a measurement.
{"material": "amorphous Si₅₇Sc₂₃Al₁₁La₉ oxynitride with 31% N", "family": "silicate, aluminate and oxynitride glasses", "design": {"Al": 11, "Mg": 0, "Sr": 0, "La": 9, "Y": 0, "Sc": 23, "Ta": 0, "Ti": 0, "nitrogen": 31}, "nominal_atomic_percent": {"Si": 22.39, "Sc": 9.04, "Al": 4.32, "La": 3.54, "O": 41.89, "N": 18.82}, "method": "One small cell of this glass, which a learned potential quenched from the melt. r²SCAN in the DFT code relaxed the atoms without spin, in a cell whose volume the potential had set, and HSE06 was run on the result. A gap lies between a cell's highest filled and lowest empty levels at Γ, so tail and defect states count. The formation energy is from the elements' crystals and O₂ and N₂ molecules, with no correction. The quench is many orders of magnitude faster than any real melt's, and the glass has no hydrogen or pores, so a deposited film may be denser or lighter. This composition may crystallise, unmix or lose nitrogen when it is really melted.", "check_against_measurements": "None of these values has been checked against measurements.", "atoms_in_the_cell": {"Al": 3, "La": 3, "N": 15, "O": 33, "Sc": 7, "Si": 18}, "shows_crystalline_order": false, "formation_energy_ev_per_atom": -2.55, "r2scan_gap_ev": 2.616, "hse06_gap_ev": 3.672, "relaxation": {"converged": true, "steps": 8, "energy_change_ev": -0.204, "largest_force_left_ev_per_angstrom": 0.052}, "structure_from_the_learned_potential": {"cubic_cell_side_angstrom": 10.048, "positions_angstrom": {"Al": [[7.744, 1.668, 5.871], [5.692, 6.719, 7.333], [4.965, 5.61, 2.621]], "La": [[8.782, 4.859, 7.792], [0.858, 5.148, 0.96], [7.826, 5.91, 4.383]], "N": [[4.328, 0.549, 8.239], [4.312, 1.603, 0.708], [9.686, 4.911, 5.472], [4.91, 2.226, 2.961], [9.767, 1.117, 9.043], [2.53, 6.474, 9.381], [3.338, 3.67, 6.344], [5.494, 8.483, 7.326], [2.441, 3.587, 1.848], [9.655, 9.909, 1.512], [4.801, 4.505, 1.19], [5.009, 4.755, 4.267], [0.747, 2.527, 6.756], [0.311, 3.906, 9.225], [1.429, 2.873, 4.42]], "O": [[7.962, 8.764, 3.395], [4.218, 5.986, 6.642], [0.417, 6.415, 7.686], [8.824, 2.405, 4.741], [5.121, 3.473, 8.404], [1.896, 8.587, 2.641], [4.498, 9.519, 2.555], [6.874, 0.516, 1.899], [5.136, 8.826, 0.017], [1.759, 1.091, 2.521], [7.997, 10.02, 5.73], [7.079, 5.987, 6.592], [2.069, 0.106, 10.006], [7.812, 5.565, 10.039], [5.329, 5.974, 8.939], [0.135, 9.907, 4.183], [3.894, 7.005, 2.353], [9.1, 6.224, 2.193], [3.606, 8.397, 4.711], [3.167, 1.116, 5.906], [7.748, 8.139, 0.814], [2.445, 5.779, 4.729], [7.824, 2.307, 7.52], [6.52, 6.38, 2.252], [7.628, 2.559, 0.118], [0.413, 8.375, 9.361], [9.358, 7.684, 5.25], [9.98, 3.108, 2.2], [7.134, 3.679, 3.193], [7.063, 0.224, 8.928], [2.042, 8.184, 7.156], [2.42, 2.328, 8.833], [6.147, 2.366, 5.38]], "Sc": [[4.29, 7.091, 0.224], [3.675, 9.187, 6.518], [8.191, 2.384, 2.14], [0.947, 6.595, 5.727], [6.209, 4.228, 9.86], [3.573, 4.799, 8.272], [4.748, 2.191, 6.971]], "Si": [[5.153, 0.818, 1.999], [8.037, 9.324, 1.858], [3.295, 1.076, 9.49], [1.439, 7.42, 8.476], [7.817, 6.564, 1.264], [8.064, 1.506, 8.945], [0.031, 3.289, 5.315], [0.442, 9.896, 9.946], [5.607, 9.494, 8.658], [2.236, 2.448, 5.836], [1.422, 2.663, 2.767], [3.718, 5.048, 5.377], [5.768, 3.229, 3.996], [0.86, 9.84, 2.741], [0.768, 2.495, 8.491], [4.01, 3.075, 1.651], [8.867, 9.122, 4.743], [3.467, 8.402, 3.135]]}}, "structure_relaxed_by_dft": {"cubic_cell_side_angstrom": 10.048, "positions_angstrom": {"Al": [[7.744, 1.677, 5.89], [5.69, 6.728, 7.293], [4.972, 5.583, 2.605]], "La": [[8.851, 4.929, 7.83], [0.986, 5.212, 1.03], [7.794, 5.929, 4.41]], "N": [[4.335, 0.55, 8.242], [4.267, 1.572, 0.723], [9.658, 4.936, 5.451], [4.916, 2.198, 2.96], [9.769, 1.138, 9.062], [2.548, 6.51, 9.418], [3.316, 3.686, 6.341], [5.516, 8.5, 7.282], [2.476, 3.577, 1.933], [9.669, 9.871, 1.503], [4.832, 4.474, 1.167], [5.007, 4.73, 4.249], [0.717, 2.616, 6.807], [0.339, 3.943, 9.311], [1.41, 2.869, 4.451]], "O": [[7.96, 8.796, 3.403], [4.199, 6.011, 6.604], [0.569, 6.383, 7.624], [8.809, 2.418, 4.774], [5.027, 3.473, 8.415], [1.899, 8.556, 2.622], [4.502, 9.488, 2.549], [6.897, 0.533, 1.876], [5.156, 8.815, 10.031], [1.781, 1.064, 2.543], [8.011, 10.033, 5.749], [7.052, 5.912, 6.603], [2.056, 0.058, 9.996], [7.781, 5.585, 10.032], [5.299, 5.995, 8.906], [0.153, 9.877, 4.18], [3.887, 6.971, 2.338], [9.108, 6.222, 2.19], [3.588, 8.36, 4.695], [3.135, 1.142, 5.947], [7.735, 8.123, 0.838], [2.435, 5.752, 4.684], [7.823, 2.347, 7.528], [6.512, 6.373, 2.254], [7.607, 2.593, 0.08], [0.377, 8.34, 9.35], [9.309, 7.687, 5.266], [9.988, 3.048, 2.236], [7.15, 3.647, 3.194], [7.073, 0.241, 8.913], [2.095, 8.306, 7.244], [2.403, 2.284, 8.824], [6.136, 2.358, 5.393]], "Sc": [[4.305, 7.09, 0.224], [3.681, 9.21, 6.496], [8.203, 2.421, 2.059], [0.916, 6.569, 5.654], [6.184, 4.259, 9.794], [3.548, 4.84, 8.228], [4.718, 2.198, 6.975]], "Si": [[5.146, 0.793, 1.987], [8.039, 9.315, 1.862], [3.284, 1.045, 9.477], [1.485, 7.446, 8.474], [7.819, 6.544, 1.28], [8.064, 1.523, 8.931], [0.009, 3.305, 5.321], [0.425, 9.874, 9.92], [5.614, 9.497, 8.625], [2.196, 2.46, 5.885], [1.433, 2.632, 2.801], [3.705, 5.042, 5.354], [5.78, 3.204, 3.995], [0.872, 9.816, 2.735], [0.766, 2.535, 8.544], [4.023, 3.046, 1.652], [8.867, 9.138, 4.752], [3.467, 8.366, 3.127]]}}, "run_times": ["a learned potential's quench at 7 K/ps in LAMMPS, 4 melts to a run, 4 runs (397 to 402 atoms): 4,803 to 4,927 s each on 4 vCPUs (AMD EPYC).", "a learned potential's quench of 6 small cells in LAMMPS (79 atoms): 211 s on 4 vCPUs (AMD EPYC).", "r²SCAN relaxation, 6 runs (79 to 81 atoms): 21 to 102 s each on 16 vCPUs (Intel Xeon).", "r²SCAN single point, 6 runs (79 to 81 atoms): 6 to 10 s each on 16 vCPUs (Intel Xeon).", "HSE06 single point, 6 runs (79 to 81 atoms): 17 to 40 s each on 16 vCPUs (Intel Xeon)."]}